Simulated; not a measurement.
{"film": "amorphous In–Ga–Zn oxide (In:Ga:Zn = 4:1:1)", "defect": "one added Cl", "method": "Plane-wave PAW DFT in our DFT code, at the one k-point (¼, ¼, ¼) and at the film's own fixed lattice. r²SCAN found the structures, with the middle of a smooth cutoff at 330 eV in the searches and then at 540 eV. HSE06, DD-PBE0 and HISS are single points at those structures, at 510 eV. DD-PBE0 has 1/ε∞ = 0.257 of exact exchange, by the film's calculated ε∞, and HISS is a double range-separated hybrid. An even number of electrons was relaxed without spin, and then tested for a lower magnetic state in r²SCAN, but not in the hybrids. \"HSE06, relaxed\" is no single point, but has each structure converged again in HSE06. At each charge DFT relaxed starting structures about the site. Where a first round of those gave a form of the wanted sort, with an even number of electrons, a learned potential proposed more. The lowest form of that sort was taken, which needn't be the lowest in the cell. Where hops were searched, it then settled, step by step, into any lower minimum that it reaches with its charge kept, either over less than 0.2 eV or, if that minimum is no hop away, by a way no higher than its lowest hop. The film wasn't annealed about it. Only the ion Cl⁻ was searched, between the film's atoms or in the place of an O that it pushes out. The first starts lay within about 3.5 Å of the chosen O, and were followed wherever they relaxed to. A hop moves the defect by over 1.5 Å, or changes which anions are bonded to each other. It keeps its charge all the way, and in r²SCAN has a barrier back of at least 0.15 eV. Ways on which the charge leaves for a band weren't aimed at, and don't count. A move of under 2.5 Å counts only if the ion both loses a metal and gains one. Changing places with an O was hardly searched. A hop may only cross the void that it's in, and leaving that can take several times as much, so the lowest doesn't show how mobile it is. A hop's barrier is r²SCAN's highest saddle over the start, with no zero-point energy or correction for images. Where it has several, those within 0.1 eV of that one were tested too, and some lower ones, as where its prefactor is large. Its rate adds the waiting time over any of them that lengthens the wait by a quarter or more in some method. An untested one may still be the slowest. A rate is along that one way, and counts no time in any minimum but the start. A hop's end may fall further. A single hop may be undone, so these aren't the activation energies of diffusion. Rates are from harmonic transition-state theory with quantum modes and no thermal expansion, times Skodje and Truhlar's tunnelling factor for a parabolic barrier. A prefactor is one saddle's rate divided by exp(−barrier/kT), so it includes the zero-point energy, which the barrier leaves out. Every method's rate has r²SCAN's prefactor, in which any other mode within 15 cm⁻¹ of zero counts as 15. A hop is a site's lowest of its sort in r²SCAN, even where the defect would sooner ionise. A site has no value where none of that sort was converged, and may have none where its search suggests a lower one, so those that have one needn't be typical. Nor has it one in a method in which the hop is shallow, with a filled level at its start or a counted saddle over the conduction edge or within 0.3 eV of it. Of a site's hops that end with the same sort of bonds among anions, only the lowest counts, and none does where a lower way was left unjoined. Two sites that lead to one form and hop count once. Each quantity is over the sites that have it in all the methods shown, if there are at least four, and a method that lacks over a fifth of its sites isn't shown. Any groups are by the metals about the defect's anion at the start.", "film's_making": "The film is modelled by 7 cubic, periodic and stoichiometric cells of 174 atoms, with no surface and no hydrogen of their own. A learned potential cooled each from a melt, at 10 K/ps from 1,900 to 700 K, at no pressure. 1 more of this film's cells was dropped for beginning to crystallise. r²SCAN relaxed the cells to zero pressure, though a cube keeps a shear stress of about 1 GPa, and aged them: it put a vacancy (neutral, and +2) or a proton at each O, or a hydride beside each metal atom, relaxed, undid that and relaxed again, and kept any form that was over 0.04 eV lower with no O–O or metal–metal bond. A wider search can still find lower ones. A sputtered or ALD film isn't made so, and its structure may differ.", "known_errors": {"hops": "At 14 sites of seven such defects in two compositions, r²SCAN's search was repeated with about twice the starts and paths. Two, of F and Cl in an O's place, found lower starts and hadn't ended. Of the others' 14 lowest barriers, eight stayed within 0.05 eV, and six fell, by 3 to 23%, so a lower hop is often missed. Converged again in cells four times as large, in r²SCAN at the lower cutoff, 13 barriers moved by 0.06 eV (root mean square; 4% of their mean), and one of them by about 20%. Another, which moves 26 atoms, didn't converge there. At the same structures, 94 r²SCAN barriers, none of them O₂'s, differed in VASP by 0.05 eV (root mean square; 4% of their mean), and the oxide ion's by 9%. Against the RPA at the same structures, 131 barriers of F, Cl, N₂ and the oxide ion differed by 8% in r²SCAN, 4% in HSE06, 5% in DD-PBE0 and 14% in HISS (root mean squares, over their mean of 1.3 eV). These defects' prefactors weren't tested, and nor was the harmonic approximation."}, "lab_check": {"hops": "We know of no measured barrier or rate that is surely this defect's, so these values are unchecked."}, "density_g/cm³": 6.37, "sites": "7 in 7 cells, each an O that was chosen at random, apart from its cell's others", "of_which_are_in_a_lower_form_of_their_cell,_to_which_the_defect_led,_and_needn't_be_typical": 1, "sites_at_which_a_hop_was_found,_by_charge": {"−1": 7}, "the barrier of the lowest hop found at charge −1 (Cl moves to another place), in eV": {"sites": 6, "mean": {"r²SCAN": 1.64, "HSE06": 1.62, "DD-PBE0": 1.62, "HISS": 1.66, "HSE06, relaxed": 1.63}, "standard_deviation": {"r²SCAN": 0.43, "HSE06": 0.47, "DD-PBE0": 0.48, "HISS": 0.62, "HSE06, relaxed": 0.48}, "least": {"r²SCAN": 1.07, "HSE06": 1.13, "DD-PBE0": 1.13, "HISS": 1.08, "HSE06, relaxed": 1.15}, "most": {"r²SCAN": 2.08, "HSE06": 2.3, "DD-PBE0": 2.32, "HISS": 2.73, "HSE06, relaxed": 2.32}}, "log10 of the rate per second of the lowest hop found at charge −1 (Cl moves to another place), at 100 °C": {"sites": 6, "mean": {"r²SCAN": -9.2, "HSE06": -8.9, "DD-PBE0": -8.9, "HISS": -9.4, "HSE06, relaxed": -9.0}, "standard_deviation": {"r²SCAN": 5.7, "HSE06": 5.8, "DD-PBE0": 5.9, "HISS": 7.4, "HSE06, relaxed": 5.9}}, "log10 of the rate per second of the lowest hop found at charge −1 (Cl moves to another place), at 250 °C": {"sites": 6, "mean": {"r²SCAN": -2.8, "HSE06": -2.6, "DD-PBE0": -2.6, "HISS": -2.9, "HSE06, relaxed": -2.7}, "standard_deviation": {"r²SCAN": 4.1, "HSE06": 4.1, "DD-PBE0": 4.1, "HISS": 5.1, "HSE06, relaxed": 4.1}}, "log10 of the rate per second of the lowest hop found at charge −1 (Cl moves to another place), at 400 °C": {"sites": 6, "mean": {"r²SCAN": 0.8, "HSE06": 0.9, "DD-PBE0": 0.9, "HISS": 0.6, "HSE06, relaxed": 0.9}, "standard_deviation": {"r²SCAN": 3.2, "HSE06": 3.1, "DD-PBE0": 3.1, "HISS": 3.8, "HSE06, relaxed": 3.1}}}